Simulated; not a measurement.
{"property": "nucleation of a metal on a surface: a small cluster, flat against heaped", "metal": "Sn", "atoms": 4, "substrate": "Ru(0001), with a full layer of H in fcc hollows", "series": ["Sn clusters on Ru(0001), with a full layer of H in fcc hollows, by the number of atoms", "Clusters of 4 atoms on Ru(0001), with a full layer of H in fcc hollows, by the metal", "Clusters of 4 Sn atoms, by the substrate"], "slab": "The slab was cut from the bulk crystal, with 4 atomic layers. The lowest 2 are held at the bulk's places. Its cell has 80 atoms.", "method": "Plane-wave PAW DFT, with a dipole correction, a 3×3 k-mesh and 0.15 eV of Gaussian smearing, from which the energies are extrapolated to none. r²SCAN+rVV10 (cutoff 510 eV) chose the structures. RPBE (510 eV) and PBEsol (510 eV) relaxed those again wherever they give a value, with no wider search. All are on r²SCAN+rVV10's lattice. In the DFT code each final energy had a search for lower electronic states with collinear spins, which doesn't try every magnetic order. There is no spin–orbit, zero-point or thermal term, and no vibrations were calculated. The free atom is in each method's lowest state, which needn't be the real atom's.", "search": "The learned potentials PET-MAD-S v1.6.0 and PET-OMat-S v1.0.0 (with D3) and a third one relaxed 562 random, grown and altered starts, some of them as deep as the lone adatom, and any that split or came within 4.3 Å of its periodic image was dropped. r²SCAN+rVV10 at 450 eV on a 2×2 k-mesh shifted off Γ began to relax 32 of their low structures, and went on with 14, of which 9 had the full settings. A potential also chose some of the relaxations' steps, but every structure here ends on DFT's own forces (at most 0.06 eV/Å, or 0.08 in the other relaxed methods). The lone adatom was relaxed from a structure that another search had found.", "definitions": "A cluster is heaped if an atom sits on top of others, or stands over 1.2 Å above one and clearly further from the slab, so an upright one counts. Any other is called flat, and can be tilted, puckered or even three-dimensional. Either may be a saddle. One under which a bond of the slab has parted counts apart, as reacted. Reactions, alloying and defects weren't searched for. But for their difference, the energies are of the lower of flat and heaped, and a positive binding is a gain.", "known_errors": "This method missed our own marks against measurements. In r²SCAN+rVV10, dimers' binding on metals had a median error of 47% (0.09 eV; always guessing the measured median gives 34%), too strong in 6 of 14, with the right sign in 10 of 11 changes over 0.1 eV. Lone atoms' binding, nearly all on metals, had a median error of 26% (0.53 eV; always guessing the measured median gives 15%), too strong in 21 of 26, with the right sign in 48 of 62 changes over 0.1 eV. Whether the flat cluster of six is the lower gave the observed wetting in 50 of 59 pairs, and wrongly said 'wets' in 9 and 'does not wet' in 0, while guessing that metals alone are wetted gets 50. No nitride, silica or passivated face was among these. A search of twice the effort from another seed, on 25 random pairs of this sort, ended over 0.1 eV lower for 8 of 129 structures and as much higher for 1 (by at most 1.2 eV, or 11% of that one's binding against free atoms). It found 6 forms that the first hadn't, and missed 3. With a denser mesh (and a metal one layer thicker) or a wider sheet, the binding per atom of 12 clusters of four against free atoms moved by at most 0.09 eV (2%). Heaped less flat moved by at most 0.11 eV (10% of its mean size), but for one case whose new search missed the lowest heap, by 2.0 eV.", "doubts": ["Some of these results are doubtful; see the notes after them."], "energies_eV": {"heaped less flat, for the whole cluster (positive if flat is lower)": {"r²SCAN+rVV10": 1.9, "RPBE": 1.45, "PBEsol": 1.96}, "binding per atom, against lone adatoms": {"r²SCAN+rVV10": 0.06, "RPBE": 0.01, "PBEsol": 0.09}, "binding of the last atom, against a lone adatom": {"r²SCAN+rVV10": 0.12, "RPBE": 0.04, "PBEsol": 0.15}, "binding per atom, against free atoms": {"r²SCAN+rVV10": 3.65, "RPBE": 2.8, "PBEsol": 3.87}, "binding against two clusters, of 2 and 2 atoms": {"r²SCAN+rVV10": 0.05, "RPBE": -0.02, "PBEsol": 0.11}}, "agreement_on_the_sign": {"heaped less flat, for the whole cluster (positive if flat is lower)": "all 3 methods agree", "binding per atom, against lone adatoms": "too close to tell, as a value is within 0.04 eV of zero"}, "changes_of_form": ["Of the heaped structures that r²SCAN+rVV10 followed, 5 reacted with the surface and 2 became flat. So the one that is given may be barely stable, or a saddle."], "reacted_over_the_lowest_intact_in_r²SCAN+rVV10_eV": 0.63, "structures_in_r²SCAN+rVV10": {"surface_cell_ang": [[10.79, 0.0], [-5.39, 9.34]], "flat": {"shape": "planar", "raised_atoms": 0, "distances_between_neighbours_ang": [3.08, 3.08, 3.12, 3.12, 3.29], "each_atom's_nearest_in_the_slab_ang": ["Ru 2.71, Ru 2.71, H 2.76, H 2.76, Ru 2.90, H 3.05", "Ru 2.67, Ru 2.79, H 2.80, Ru 2.86, H 2.90, H 2.96", "Ru 2.67, Ru 2.79, H 2.80, Ru 2.86, H 2.90, H 2.96", "Ru 2.68, Ru 2.81, Ru 2.81, H 2.86, H 2.87, H 3.03"], "heights_over_the_clean_slab's_highest_atom_but_H_ang": [2.39, 2.42, 2.42, 2.4], "largest_move_of_a_slab_atom_but_H_ang": 0.19, "bader_charge_e": 1.44, "atoms'_Hirshfeld_moments_muB": [0.0, 0.0, 0.0, 0.0], "moment_of_the_cell_muB": 0.0, "work_function_eV": 4.62, "binding_within_the_cluster_lifted_off_and_frozen_eV": 8.32, "binding_of_that_frozen_cluster_to_the_slab_eV": 6.28, "distance_to_its_periodic_image_ang": 6.8, "atoms_from_its_middle_ang": ["Sn -2.28 -1.32 -0.02", "Sn -0.81 1.43 0.01", "Sn 0.83 -1.42 0.01", "Sn 2.27 1.31 0.00"], "nearest_slab_atoms_ang": ["Ru -2.01 2.01 -2.31", "Ru 0.74 -2.75 -2.31", "Ru 3.44 1.99 -2.32", "Ru -3.37 -0.36 -2.30", "Ru -2.00 -2.74 -2.31", "H -3.30 -3.52 -1.33", "H -4.70 -1.10 -1.33", "Ru 2.10 -0.38 -2.24", "Ru 0.72 2.01 -2.24", "H -2.04 3.55 -1.34", "H 2.06 -3.54 -1.34", "Ru -0.65 -0.37 -2.21", "H 3.46 3.54 -1.35", "H 4.80 1.22 -1.35", "H -3.38 1.21 -1.33", "H -0.64 -3.53 -1.33", "H 3.45 -1.14 -1.33", "H 0.74 3.56 -1.33", "H 2.06 1.19 -3.26", "H -0.63 1.18 -3.25", "H 0.71 -1.13 -3.25", "H -1.97 -1.13 -3.27"]}, "heaped": {"shape": "three-dimensional", "raised_atoms": 1, "distances_between_neighbours_ang": [2.92, 2.92, 2.96, 3.33, 3.33, 3.62], "each_atom's_nearest_in_the_slab_ang": ["H 2.20, H 2.20, H 2.43, Ru 2.75, Ru 2.96, Ru 2.96", "H 2.22, H 2.30, H 2.44, Ru 2.67, Ru 2.83, Ru 3.03", "H 2.22, H 2.31, H 2.44, Ru 2.67, Ru 2.83, Ru 3.03", "H 3.58"], "heights_over_the_clean_slab's_highest_atom_but_H_ang": [2.49, 2.4, 2.4, 4.58], "largest_move_of_a_slab_atom_but_H_ang": 0.15, "bader_charge_e": 1.39, "atoms'_Hirshfeld_moments_muB": [0.0, 0.0, 0.0, 0.0], "moment_of_the_cell_muB": 0.0, "work_function_eV": 4.03, "binding_within_the_cluster_lifted_off_and_frozen_eV": 7.85, "binding_of_that_frozen_cluster_to_the_slab_eV": 4.86, "distance_to_its_periodic_image_ang": 7.2, "atoms_from_its_middle_ang": ["Sn 1.67 -0.96 -0.48", "Sn -1.66 -1.14 -0.57", "Sn 0.15 2.00 -0.57", "Sn -0.15 0.09 1.61"], "nearest_slab_atoms_ang": ["H 2.83 0.06 -2.03", "H 1.37 -2.48 -2.03", "H -2.80 0.17 -1.96", "H -1.56 2.33 -1.95", "H -0.67 -2.84 -1.76", "H 2.12 2.00 -1.76", "H 0.00 0.00 -1.96", "Ru 0.00 3.14 -2.98", "Ru -2.72 -1.57 -2.97", "Ru 2.74 -1.58 -2.93", "Ru -0.02 -1.59 -2.83", "Ru 1.37 0.82 -2.83", "Ru -1.37 0.79 -2.89", "H 0.00 4.71 -1.94", "H -4.08 -2.35 -1.94", "H 4.11 -2.37 -1.91"]}, "reacted": {"shape": "planar", "distances_between_neighbours_ang": [3.09, 3.18, 3.25, 3.42], "each_atom's_nearest_in_the_slab_ang": ["H 2.23, H 2.40, H 2.45, Ru 2.69, Ru 2.78", "H 2.14", "H 2.27, Ru 2.67, Ru 2.78, Ru 2.94", "H 2.29, H 2.34, H 2.49, Ru 2.75, Ru 2.82, Ru 3.01"], "heights_over_the_clean_slab's_highest_atom_but_H_ang": [2.39, 2.46, 2.34, 2.44], "slab_bonds_parted": {"H–Ru": 3}, "largest_move_of_a_slab_atom_but_H_ang": 0.11, "bader_charge_e": 1.82, "atoms'_Hirshfeld_moments_muB": [0.0, 0.0, 0.0, 0.0], "moment_of_the_cell_muB": 0.0, "work_function_eV": 4.45, "distance_to_its_periodic_image_ang": 5.4, "atoms_from_its_middle_ang": ["Sn 1.17 -1.71 -0.02", "Sn 2.54 1.17 0.06", "Sn -3.15 -0.70 -0.07", "Sn -0.55 1.24 0.03"], "nearest_slab_atoms_ang": ["H 3.87 1.99 -1.41", "H 0.18 -3.30 -1.23", "H -2.94 1.10 -1.44", "H -0.40 -0.54 -1.40", "H -1.67 2.87 -1.22", "H 3.11 -0.86 -1.24", "H 1.05 2.71 -1.18", "Ru -3.03 -2.00 -2.40", "Ru 2.40 -2.01 -2.39", "H -4.33 -2.79 -1.37", "Ru -0.33 2.68 -2.30", "Ru -4.36 0.32 -2.35", "Ru -0.30 -2.05 -2.36", "H -1.77 -2.73 -1.38", "Ru 3.72 0.34 -2.36", "Ru 2.37 2.66 -2.32", "Ru -1.67 0.32 -2.39", "H -5.68 -0.33 -1.33", "Ru 1.04 0.33 -2.35", "H 3.70 -2.83 -1.37", "H -4.55 1.93 -1.35", "H 2.44 4.24 -1.37"]}}, "lone_adatom": {"binding_against_the_free_atom_eV": {"r²SCAN+rVV10": 3.59, "RPBE": 2.79, "PBEsol": 3.78}, "in_r²SCAN+rVV10": {"each_atom's_nearest_in_the_slab_ang": ["Ru 2.72, Ru 2.72, Ru 2.72, H 2.94, H 2.94, H 2.94"], "heights_over_the_clean_slab's_highest_atom_but_H_ang": [2.28], "largest_move_of_a_slab_atom_but_H_ang": 0.08, "bader_charge_e": 0.54, "atoms'_Hirshfeld_moments_muB": [0.0], "moment_of_the_cell_muB": 0.0, "work_function_eV": 4.82}}, "free_atom's_unpaired_electrons": {"r²SCAN+rVV10": 2.0, "RPBE": 2.0, "PBEsol": 2.0}, "clean_slab_in_r²SCAN+rVV10": {"work_function_eV": 5.06}, "other_runs": "Those of the lone adatom, the clean slab and the other references are in this pair's record of two atoms, and each smaller cluster's in its own.", "notes_on_the_results": {"doubts": ["The lone adatom has pushed an H beneath the metal's top layer. So a binding against lone adatoms counts that gain for every one of them, and doesn't say how atoms bind when they meet on the intact surface.", "The program questioned the state or energy of the free atom in PBEsol (fractionally_occupied_shell)."]}, "run_times": ["relaxations with a learned potential, and not DFT, 5 runs (84 atoms): 1 to 12 s each on one shared H100.", "search for a cluster's structures on the learned potential PET-MAD-S v1.6.0 (84 atoms): 330 s on 8 vCPUs (Intel Xeon).", "search for a cluster's structures on the learned potential PET-OMat-S v1.0.0 (84 atoms): 331 s on 8 vCPUs (Intel Xeon).", "r²SCAN+rVV10 points of a first look at a cluster, in the DFT code, 10 runs (84 atoms): 65 to 234 s each on 8 vCPUs (AMD EPYC, AMD EPYC 9755, Intel Xeon).", "r²SCAN+rVV10 points of a first look at a cluster (first steps chosen on PET-MAD-S v1.6.0, corrected to them), in the DFT code, 8 runs (84 atoms): 105 to 133 s each on 8 vCPUs (AMD EPYC, AMD EPYC 9755).", "r²SCAN+rVV10 points of a first look at a cluster (first steps chosen on PET-OMat-S v1.0.0, corrected to them), in the DFT code, 6 runs (84 atoms): 92 to 109 s each on 8 vCPUs (AMD EPYC, AMD EPYC 9755).", "r²SCAN+rVV10 points that relax a cluster (first steps chosen on PET-OMat-S v1.0.0, corrected to them), in the DFT code, 2 runs (84 atoms): 107 to 173 s each on 8 vCPUs (AMD EPYC, Intel Xeon).", "r²SCAN+rVV10 points that relax a cluster (first steps chosen on PET-MAD-S v1.6.0, corrected to them), in the DFT code, 2 runs (84 atoms): 202 to 268 s each on 8 vCPUs (Intel Xeon).", "r²SCAN+rVV10 points that relax a cluster, with the search for lower states, in the DFT code, 4 runs (84 atoms): 1,299 to 5,928 s each on 16 vCPUs (Intel Xeon).", "r²SCAN+rVV10 points that relax a cluster, with the search for lower states (first steps chosen on PET-OMat-S v1.0.0, corrected to them), in the DFT code (84 atoms): 2,588 s on 16 vCPUs (Intel Xeon).", "search for a cluster's structures at the lone adatom's depth, on the learned potential PET-MAD-S v1.6.0 (84 atoms): 128 s on 16 vCPUs (AMD EPYC).", "search for a cluster's structures at the lone adatom's depth, on the learned potential PET-OMat-S v1.0.0 (84 atoms): 63 s on 16 vCPUs (AMD EPYC).", "r²SCAN+rVV10 points of a first look at a cluster (first steps chosen on PET-MAD-S v1.6.0, corrected to them), in the DFT code, 5 runs (84 atoms): 18 to 27 s each on one H100.", "r²SCAN+rVV10 points of a first look at a cluster (first steps chosen on PET-OMat-S v1.0.0, corrected to them), in the DFT code, 3 runs (84 atoms): 16 to 20 s each on one H100.", "r²SCAN+rVV10 points that relax a cluster (first steps chosen on PET-MAD-S v1.6.0, corrected to them), in the DFT code, 2 runs (84 atoms): 15 to 32 s each on one H100.", "r²SCAN+rVV10 points that relax a cluster, with the search for lower states (first steps chosen on PET-MAD-S v1.6.0, corrected to them), in the DFT code, 3 runs (84 atoms): 56 to 94 s each on one H100.", "r²SCAN+rVV10 points that relax a cluster, with the search for lower states (first steps chosen on PET-OMat-S v1.0.0, corrected to them), in the DFT code (84 atoms): 45 s on one H100.", "RPBE points that relax a cluster, with the search for lower states (first steps chosen on PET-MAD-S v1.6.0, corrected to them), in the DFT code (84 atoms): 49 s on one H100.", "PBEsol points that relax a cluster, with the search for lower states (first steps chosen on PET-MAD-S v1.6.0, corrected to them), in the DFT code (84 atoms): 38 s on one H100.", "r²SCAN+rVV10 single points of a cluster lifted off its slab, with the search for lower states, in the DFT code (4 atoms): 14 s on one H100.", "RPBE points that relax a cluster, with the search for lower states, in the DFT code (84 atoms): 1,123 s on 16 vCPUs (Intel Xeon).", "PBEsol points that relax a cluster, with the search for lower states, in the DFT code (84 atoms): 614 s on 16 vCPUs (Intel Xeon).", "r²SCAN+rVV10 single points of a cluster lifted off its slab, with the search for lower states, in the DFT code (4 atoms): 65 s on 8 vCPUs (AMD EPYC)."]}